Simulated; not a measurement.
{"property": "segregation of a dopant, solute or vacancy to a planar fault", "host": "Nb", "host_structure": "bcc", "fault": "top of the slip by 1/2[1 -1 1] on (1 1 0)", "guest": "Sc on a site of Nb", "series": ["Guests on sites of Nb at the top of the slip by 1/2[1 -1 1] on (1 1 0) in bcc Nb"], "definition": "A segregation energy is that of the cell with the guest at a site, less that with it at the reference, 10.6 Å from the fault's middle. A negative one means that the fault binds the guest. The crystal has slipped by 0.50 of the vector, where its energy is highest, so a negative one lowers the barrier to slip.", "method": "r²SCAN in our DFT code, with plane waves and PAW, in a fixed periodic cell of 108 sites, in which the faults lie 21 Å apart and the guest 9.3 Å from its images. The learned potential PET-MAD, which knows no charge, relaxed 15 starts, with the guest or its neighbours pushed off each site. r²SCAN relaxed every atom, from each ideal site, keeping each start's symmetry, with each atomic plane's centre held sideways. The plane waves faded out smoothly about a cutoff of 330 eV, with Gaussian smearing of 0.2 eV, and energies are taken to zero width. It was relaxed on 4×3×1 k-points, and its energy is on 7×6×2 (generalised). Our DFT code's search for lower electronic states ran on each final structure, on the coarser mesh, and included magnetic ones. PBEsol and RPBE repeated the main sites as single points on r²SCAN's structures, at 300 and 300 eV. The structures were scaled by 0.991 for PBEsol and 1.008 for RPBE, which brings the pure host to that functional's own volume. As one of a random few per cent, r²SCAN's single points were repeated in VASP 6.6.1, at 520 eV and from our DFT code's moments, on the coarser mesh and with our DFT code's change to the finer one added. There is no spin–orbit coupling, and no vibration or temperature. Neighbours are listed out to 3.49 Å, or to 1.22 times the nearest one's distance if that is more.", "known_errors": "These segregation energies haven't been checked against measurements. Wider or longer cells, or denser k-meshes, moved the energies of ten substitutional solutes in nonmagnetic elemental metals by 0.005 eV (5%) on average, and at most by 0.02. Larger cells weren't tried in compounds. A search with three times the starts and no symmetry changed one of 13 cases drawn at random, none of them an interstitial, by over 0.01 eV. That was Ni in TiN, by 0.06, which can leave its site in several directions. A metal's expansion is an estimate, corrected by the finer mesh's stress and a guessed stiffness, and can differ by 0.05 Å from its relaxed structure's.", "segregation_energy_on_the_site_nearest_the_fault's_middle_eV": {"r2SCAN": -0.287, "PBEsol": -0.296, "RPBE": -0.269, "r2SCAN in VASP": -0.292}, "agreement": "The methods agree on the sign. They span 0.027, or 9% of their mean size.", "sites": [{"height_ang": -1.25, "segregation_energy_eV": {"r2SCAN": -0.287, "PBEsol": -0.296, "RPBE": -0.269, "r2SCAN in VASP": -0.292}, "r2SCAN": {"without_the_guest": {"neighbours_ang": "4 Nb at 2.861, 2 Nb at 2.868, 2 Nb at 2.882, 2 Nb at 3.304, 2 Nb at 3.310", "bader_charge_e": -0.02}, "neighbours_ang": "2 Nb at 2.908, 1 Nb at 2.922, 2 Nb at 2.935, 1 Nb at 2.939, 1 Nb at 2.989, 1 Nb at 3.015, 1 Nb at 3.234, 1 Nb at 3.261, 1 Nb at 3.322, 1 Nb at 3.334", "move_off_the_site_ang": 0.05, "bader_charge_e": 1.27, "segregation_on_the_coarser_mesh_eV": -0.288}}, {"height_ang": -3.6, "segregation_energy_eV": {"r2SCAN": -0.027, "PBEsol": -0.029, "RPBE": -0.021, "r2SCAN in VASP": -0.027}, "r2SCAN": {"without_the_guest": {"neighbours_ang": "2 Nb at 2.846, 4 Nb at 2.861, 2 Nb at 2.868, 2 Nb at 3.291, 2 Nb at 3.304, 2 Nb at 3.310", "bader_charge_e": 0.02}, "neighbours_ang": "1 Nb at 2.922, 5 Nb at 2.929, 1 Nb at 2.942, 1 Nb at 2.947, 1 Nb at 3.271, 3 Nb at 3.277, 2 Nb at 3.290", "move_off_the_site_ang": 0.01, "bader_charge_e": 1.3, "segregation_on_the_coarser_mesh_eV": -0.025}}, {"height_ang": -5.91, "segregation_energy_eV": {"r2SCAN": 0.043}, "r2SCAN": {"without_the_guest": {"neighbours_ang": "2 Nb at 2.846, 6 Nb at 2.862, 2 Nb at 3.291, 4 Nb at 3.305", "bader_charge_e": 0.01}, "neighbours_ang": "3 Nb at 2.927, 3 Nb at 2.932, 2 Nb at 2.936, 5 Nb at 3.286, 1 Nb at 3.290", "move_off_the_site_ang": 0.02, "bader_charge_e": 1.29, "segregation_on_the_coarser_mesh_eV": 0.054}}, {"height_ang": -8.25, "segregation_energy_eV": {"r2SCAN": -0.008}, "r2SCAN": {"without_the_guest": {"neighbours_ang": "8 Nb at 2.862, 6 Nb at 3.305", "bader_charge_e": 0.0}, "neighbours_ang": "6 Nb at 2.937, 2 Nb at 2.942, 2 Nb at 3.284, 2 Nb at 3.290, 2 Nb at 3.300", "move_off_the_site_ang": 0.0, "bader_charge_e": 1.29, "segregation_on_the_coarser_mesh_eV": -0.006}}, {"height_ang": -10.59, "role": "the reference", "stands_at_eV": 0.0, "r2SCAN": {"without_the_guest": {"neighbours_ang": "8 Nb at 2.861, 6 Nb at 3.304", "bader_charge_e": 0.0}, "neighbours_ang": "8 Nb at 2.937, 6 Nb at 3.287", "move_off_the_site_ang": 0.0, "bader_charge_e": 1.29}}], "change_in_the_fault's_energy_for_each_percent_of_those_sites_mJ_per_m2": {"about": "It's an estimate for dilute guests spread at random, with no segregation. One part sums the energies on the 6 atomic planes of Nb nearest the fault, and is uncertain by about 1.0, from the reference alone. The other is from the fault's own stress, as each per cent changes the lattice by +0.072%, taken as alike along all axes.", "r2SCAN": -9.9, "its_parts": {"from_the_sites": -11.3, "from_the_lattice": 1.4}}, "relaxation_volume_at_the_reference_from_the_cell's_pressure_r2SCAN_ang3": 3.9, "clean_fault_r2SCAN": {"energy_mJ_per_m2": 670, "expansion_along_the_normal_ang": 0.15, "volume_for_each_site_ang3": 18.16}, "perfect_crystal_r2SCAN": {"space_group": "Im-3m (229)", "unstrained_cell_to_which_the_indices_refer": {"a_ang": 3.304, "b_ang": 3.304, "c_ang": 3.304, "alpha": 90.0, "beta": 90.0, "gamma": 90.0}, "bulk_modulus_at_fixed_shape_and_sites_GPa": 174}, "structures_r2SCAN": {"about": "The atoms are those nearest the guest, in Å from it, with z along the fault's normal.", "cell_ang": [[7.629, -5.395, 0.0], [1.907, 10.79, 0.0], [-1.431, 0.0, 21.181]], "at_a_height_of_-1.25_ang": ["Sc 0.000 0.000 0.000", "Nb -1.477 -0.017 2.503", "Nb 1.475 0.078 2.507", "Nb -0.979 -1.327 -2.412", "Nb 0.973 1.368 -2.407", "Nb 2.936 -0.032 -0.022", "Nb -2.937 0.092 -0.014", "Nb 0.952 -2.833 -0.043", "Nb -0.963 2.857 -0.030", "Nb -1.909 -2.610 -0.048", "Nb 1.902 2.648 -0.051", "Nb 1.901 -1.339 -2.372", "Nb -1.908 1.380 -2.360", "Nb -0.502 -2.656 2.475", "Nb 0.495 2.714 2.475", "Nb 2.357 -2.604 2.465", "Nb -2.373 2.639 2.471", "Nb 3.812 -2.665 -0.036", "Nb -0.007 -4.026 -2.386", "Nb -0.003 0.022 -4.696", "Nb 0.001 4.065 -2.380", "Nb -3.827 -1.314 -2.413", "Nb 3.818 1.359 -2.417", "Nb -3.352 -2.723 2.457", "Nb 3.357 2.757 2.452", "Nb -4.333 0.034 2.471", "Nb 0.473 -1.313 4.826", "Nb -0.483 1.360 4.827"], "at_the_reference": ["Sc 0.000 0.000 0.000", "Nb -0.969 2.771 -0.002", "Nb 0.969 -2.771 0.002", "Nb 0.982 1.376 -2.401", "Nb -0.982 -1.376 2.401", "Nb 0.980 1.380 2.402", "Nb 2.938 0.000 0.000", "Nb -0.980 -1.380 -2.402", "Nb -2.938 0.000 0.000", "Nb 1.900 2.681 -0.002", "Nb -1.900 -2.681 0.002", "Nb -1.893 1.344 2.327", "Nb 1.893 -1.344 -2.327", "Nb -1.894 1.343 -2.329", "Nb 1.894 -1.343 2.329", "Nb 3.815 -2.697 0.000", "Nb 3.817 1.345 2.349", "Nb -3.817 -1.345 -2.349", "Nb 0.002 4.049 2.348", "Nb 0.001 4.047 -2.350", "Nb -0.001 -4.047 2.350", "Nb -0.002 -4.049 -2.348", "Nb 3.818 1.347 -2.350", "Nb -3.818 -1.347 2.350", "Nb 0.002 -0.001 -4.692", "Nb -0.002 0.001 4.692"]}, "run_times": ["r²SCAN relaxation of the perfect crystal, in our DFT code (1 atoms): 10 s on 8 vCPUs (AMD EPYC).", "r²SCAN single points of the perfect crystal, in our DFT code (9 atoms): 92 s on 8 vCPUs (AMD EPYC).", "r²SCAN relaxations and single points along a slip, in our DFT code (9 atoms): 544 s on 16 vCPUs (AMD EPYC).", "a search of a guest's sites and forms on the learned potential PET-MAD (108 atoms): 40 s on 16 vCPUs (Intel Xeon).", "r²SCAN runs of the wide cell without a guest, in our DFT code, 2 runs (108 atoms): 368 to 439 s each on 16 vCPUs (AMD EPYC, Intel Xeon).", "r²SCAN relaxation and single point of a guest at one site, in our DFT code, 5 runs (108 atoms): 1,105 to 3,507 s each on 16 vCPUs (AMD EPYC, AMD EPYC 9755, Intel Xeon).", "PBEsol search for the perfect crystal's volume, in our DFT code (1 atoms): 4 s on 8 vCPUs (AMD EPYC).", "PBEsol single points on r²SCAN's structures, in our DFT code, 3 runs (108 atoms): 603 to 1,328 s each on 16 vCPUs (AMD EPYC 9755, Intel Xeon).", "RPBE search for the perfect crystal's volume, in our DFT code (1 atoms): 4 s on 8 vCPUs (AMD EPYC).", "RPBE single points on r²SCAN's structures, in our DFT code, 3 runs (108 atoms): 657 to 1,200 s each on 16 vCPUs (AMD EPYC 9755, Intel Xeon)."]}